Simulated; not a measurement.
{"formula": "Lu5Y11O24", "space_group": "P1", "property": "Bader charges", "method": {"name": "r²SCAN, with Bader's analysis of the density", "program": "our DFT code", "known_error": "In our tests on over 100 crystals, our DFT code's and VASP's mean charges of an element differed by 0.01 e in the median, and by about 0.3 e at most, in perchlorates, where our DFT code's match a calculation with all the electrons."}, "notes": ["A Bader charge is not an oxidation state: in a salt it's usually smaller, and in an alloy it also counts how the atoms share the space.", "Our own script averages the atoms' charges, and gives any maximum of the density on a bond between two like atoms of a non-metal or metalloid to those atoms.", "The remaining notes are on the crystal's structure and ground state.", "The gap in r²SCAN is typically 20 to 30% too narrow, by our tests."], "values": {"mean_charges_e": {"Lu": 2.18, "Y": 2.21, "O": -1.47}, "mean_basin_volumes_Å3": {"Lu": 12.5, "Y": 12.8, "O": 15.8}}, "structure": {"cell": {"a": 9.115, "b": 9.115, "c": 9.115, "alpha": 109.45, "beta": 109.45, "gamma": 109.4}, "sites": [["Lu", "1a", 0, 0, 0], ["Lu", "1a", 0.0328, 0.2825, 0.8169], ["Lu", "1a", 0.2815, 0.8155, 0.0325], ["Lu", "1a", 0.4669, 0.7828, 0.7516], ["Lu", "1a", 0.5298, 0.2812, 0.3147], ["Y", "1a", 0.2167, 0.2501, 0.5328], ["Y", "1a", 0.2493, 0.5306, 0.283], ["Y", "1a", 0.2503, 0.0333, 0.7861], ["Y", "1a", 0.4978, 0.5647, 0.0641], ["Y", "1a", 0.4998, 0.0636, 0.5643], ["Y", "1a", 0.717, 0.7511, 0.5342], ["Y", "1a", 0.7473, 0.0324, 0.2807], ["Y", "1a", 0.7506, 0.5329, 0.7824], ["Y", "1a", 0.782, 0.3127, 0.0326], ["Y", "1a", 0.9677, 0.7827, 0.2491], ["Y", "1a", 0.9994, 0.5007, 0.5035], ["O", "1a", 0.0117, 0.2587, 0.0535], ["O", "1a", 0.0208, 0.5737, 0.2941], ["O", "1a", 0.0229, 0.763, 0.0204], ["O", "1a", 0.2082, 0.7625, 0.7557], ["O", "1a", 0.2177, 0.9899, 0.513], ["O", "1a", 0.2339, 0.5641, 0.0402], ["O", "1a", 0.2641, 0.5053, 0.5282], ["O", "1a", 0.2806, 0.0761, 0.058], ["O", "1a", 0.2895, 0.3028, 0.8152], ["O", "1a", 0.477, 0.486, 0.2706], ["O", "1a", 0.4789, 0.3035, 0.5402], ["O", "1a", 0.4873, 0.8014, 0.512], ["O", "1a", 0.5052, 0.0184, 0.3097], ["O", "1a", 0.5179, 0.7932, 0.0088], ["O", "1a", 0.5205, 0.0599, 0.8253], ["O", "1a", 0.7062, 0.52, 0.0094], ["O", "1a", 0.7186, 0.7767, 0.7992], ["O", "1a", 0.7342, 0.262, 0.2416], ["O", "1a", 0.7602, 0.8047, 0.3249], ["O", "1a", 0.7842, 0.2921, 0.7715], ["O", "1a", 0.7892, 0.5424, 0.5531], ["O", "1a", 0.9763, 0.27, 0.5562], ["O", "1a", 0.9788, 0.0036, 0.7436], ["O", "1a", 0.9885, 0.0451, 0.2478]], "relaxed_in": "r²SCAN", "starting_structure": "a guess, made by putting other elements into another crystal's structure, and relaxing or resizing it with learned potentials"}, "ground_state": {"method": "r²SCAN", "program": "our DFT code", "energy_above_hull_meV_per_atom": 2, "magnetic_order": "none"}, "run_times": {"this_property": ["Our DFT code, r²SCAN single point with Bader charges (40 atoms, 4×4×4 k-mesh): 69 s on 16 vCPUs (AMD EPYC)."]}}